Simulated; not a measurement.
{"series": "Pairs of Ta on a site of Hf with a defect between the sites in monoclinic HfO2, at the charge +2", "what_changes": "the partner", "about": "These values are gathered from the members' own records, and the series may have further members that aren't given here. A pair of members is compared in the methods that have both. The methods disagree on it if two put it in opposite orders, each by more than any stated margin, and it's otherwise too close to tell if one is within that margin. Signs are counted likewise. A percentage is null where the mean size is within the margin. Agreement between methods doesn't show that they're right.", "quantities": [{"quantity": "the relaxation volume with the Fermi level tied to the conduction band's edge, in Å³", "methods_and_checks": ["Plane-wave PAW DFT, from supercells' stresses, with each method on its own lattice. Against measurements, and as a share of their mean size, HSE06 missed the volumes of 12 dopants in Si, Ge, GaAs and diamond by 20% on average, the pressure shifts of 16 levels in Si, Ge, GaAs and InP by 19%, and the traceless dipoles of 6 defects in Si and diamond by 26%, with every clear sign right. Most of those levels' shifts are largely the band's own. No other host was checked, and so no oxide or nitride."], "members": [{"member": "an interstitial H", "note": "In the search this pair lay above its separated parts at every Fermi level, so it isn't bound, and would last only while they can't move.", "HSE06": -2.4, "DD-r²SCAN": -2.0, "r²SCAN": -2.0}, {"member": "an interstitial N", "note": "In the search this pair lay above its separated parts at every Fermi level, so it isn't bound, and would last only while they can't move.", "HSE06": -1.4, "DD-r²SCAN": -0.4, "r²SCAN": 0.0}], "agreement": {"margin": 0.7, "all methods": {"on_each_member's_sign": {"agree": 1, "disagree": 0, "too_close_to_tell": 1}, "on_each_pair's_order": {"agree": 1, "disagree": 0}}, "DD-r²SCAN against HSE06": {"on_each_member's_sign": {"agree": 1, "disagree": 0, "too_close_to_tell": 1}, "on_each_pair's_order": {"agree": 1, "disagree": 0}, "mean_difference": 0.7, "mean_absolute_difference_as_percent_of_the_mean_size": 36.8, "mean_absolute_difference_in_changes_between_members_as_percent_of_their_mean_size": 60.0}, "r²SCAN against HSE06": {"on_each_member's_sign": {"agree": 1, "disagree": 0, "too_close_to_tell": 1}, "on_each_pair's_order": {"agree": 1, "disagree": 0}, "mean_difference": 0.9, "mean_absolute_difference_as_percent_of_the_mean_size": 47.4, "mean_absolute_difference_in_changes_between_members_as_percent_of_their_mean_size": 100.0}}}]}